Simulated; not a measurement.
{"material": "Fm-3m PtSn₂(111) on F-43m GaAs(111)B", "family": "metals on semiconductors and insulators", "design": {"substrate": "GaAs", "film": "PtSn2", "fit": 1}, "method": "One abrupt interface between two stoichiometric slabs in vacuum, at 0 K, with the film strained to the substrate. Indices are on the axes of each space group's standard setting. Each crystal was relaxed beforehand in r²SCAN+rVV10 in VASP. The learned potential PET-MAD ranked its faces and endings, and with D3 chose the arrangement, and but for magnetic metals and some other magnets set the film's thinning and inner displacements and each slab's far face, which DFT holds as they are. r²SCAN+rVV10 in our DFT code (PAW, 480 eV, dipole correction) relaxed up to 6 Å on each side of the interface, and the same atoms of each slab alone, for up to three pairs of endings. The values are those of the pair with the highest work of separation less the cost of its two cuts, which is the potential's less what the bare slabs gain in DFT. Band edges are those of the unstrained bulk crystals in HSE06, plus any spin–orbit shift from r²SCAN in VASP, lined up by the atoms' potentials in each slab's middle, and followed to the interface along any field there.", "check_against_measurements": {"summary": "The barriers were compared with published measurements on 249 pairs, whatever face was measured and with a pair's two barriers related by its measured gap, and were 0.45 eV off for electrons and 0.53 for holes (root mean square), with the largest misses on wide gaps. Their differences between two substrates under one metal beat predicting none, though for electrons only narrowly without the gaps of over 5 eV, but those between two metals on one substrate didn't: they were 0.44 eV off against 0.38, though 70% of those measured at 0.2 eV or more had the right sign. The works were compared with those of 62 pairs, mostly from liquid drops on ceramics or glass and then raised by 28% (the median by which the solid metals' calculated surface energies exceed their liquids' measured surface tensions), and were 0.76 J/m² too high on average, most of all on nitrides, SiC and diamond, and their differences were worse than predicting none (1.04 against 0.54 J/m²). The dipole is unchecked. Where two metals' barriers were calculated to differ by 0.65 eV or more, the measured difference was typically a third of that, so a ranking of metals is the calculation's, and may not hold in real contacts. The 25 electron barriers that were calculated at 0.6 eV or less, with 1.5 eV or more for holes, were 0.5 eV too low on average. About a fifth of the library was added after this comparison: most of its magnets, ordered alloys and semimetals, every crystal of over 24 atoms, and those with Pr, Nd or a noble gas. Eleven electron barriers with those metals, seven of them Cr's, were then 0.77 eV off, or 0.43 without Cr on BN, which was 2.2 eV too low. Three more were stopped unfinished.", "properties": {"electron barrier": {"bar": "missed, with an error in a change of substrate of 0.63 eV, against a bar of 0.40 and 1.31 for predicting no change", "least_change_taken_as_resolved": "0.65 eV"}, "hole barrier": {"bar": "missed, with an error in a change of substrate of 0.80 eV, against a bar of 0.40 and 1.71 for predicting no change", "least_change_taken_as_resolved": "0.8 eV"}}, "failed": {"a barrier's change between two metals on one substrate": "an error of 0.44 eV, against a bar of 0.40 and 0.38 for predicting no change", "work of separation": "an error in a change of 1.04 J/m², against a bar of 0.45 and 0.54 for predicting no change"}}, "known_limit": "Against measurements of liquid metals on crystals with a gap, this method's works of separation did worse than predicting no change. They are those of ideal, clean faces, and can be many times the measured ones, above all on diamond, SiC and nitrides. Our DFT code often warns that a k-mesh, which is shifted off Γ, lacks the crystal's symmetry. For 107 bulk crystals with that warning, the HSE06 gaps were within 0.1 eV of VASP's. Its effect on the slabs is untested.", "warnings": ["Nothing tests how far the two crystals would react in time, or whether this interface could be grown. Other faces, endings or oxygen contents can give very different values."], "caution": "Some of these results are doubtful; see the notes after them.", "substrate": {"formula": "GaAs", "space_group": "F-43m", "lattice_lengths_A": [5.65, 5.65, 5.65], "face": "(111)B", "cells_in_the_ending": 4, "outer_planes_before_relaxing": "Ga, As₄ at 2.4 Å", "on_the_relaxed_bare_face": "each element's outermost atom lies at a depth of 0.0 Å for Ga and 1.0 Å for As", "hse06_gap_eV": 1.31, "r2scan_rvv10_gap_without_spin_orbit_coupling_eV": 1.02, "spin_orbit_coupling_included": true, "bare_ionisation_energy_eV": 4.86, "bare_electron_affinity_eV": 3.55}, "film": {"formula": "PtSn2", "space_group": "Fm-3m", "lattice_lengths_A": [6.455, 6.455, 6.455], "face": "(111)", "cells_in_the_ending": 1, "outer_planes_before_relaxing": "Sn, Pt at 0.9 Å, Sn at 1.9 Å", "on_the_relaxed_bare_face": "each element's outermost atom lies at a depth of 0.0 Å for Sn and 1.1 Å for Pt", "note": "The lattice lengths are the unstrained crystal's, and the bare levels the strained film's.", "bare_work_function_eV": 4.33}, "fit": "3 cells of PtSn₂(111) on 4 of GaAs(111)B, with [11-2] along [10-1], in 55.3 Å² and 92 atoms; the film is strained by +1.1% and +1.1% in the plane and −1.2% along its normal", "values": {"electron_barrier_eV": 0.97, "hole_barrier_eV": 0.34, "work_of_separation_J_per_m2": 1.16, "shortest_distance_across_A": 2.37, "interface_dipole_eV": -0.19}, "standard_errors": {}, "definitions": {"electron_barrier_eV": "The substrate's conduction edge less the Fermi level.", "hole_barrier_eV": "The Fermi level less the substrate's valence edge.", "work_of_separation_J_per_m2": "The energy to part the interface into two relaxed slabs, with the film still strained.", "shortest_distance_across_A": "The shortest distance between an atom of the substrate and one of the film.", "interface_dipole_eV": "How far joining raises the film's levels against the substrate's, from where a common vacuum level puts them."}, "search": ["the learned potential PET-MAD, with D3's dispersion, relaxed 32 placings of 2 pairs of endings, and has a work of separation of 1.28 J/m² for this one", "GaAs(111)B is made neutral by a partly filled outer plane, and ends, before relaxing and in 4 cells of its face, in Ga, As₄ at 2.4 Å", "PtSn₂ ends, before relaxing and in one cell of its face, in Sn, Pt at 0.9 Å, Sn at 1.9 Å"], "other_endings": ["in the same DFT with GaAs ending in As₃, Ga₄ at 0.8 Å, which ranks 0.30 J/m² behind: electron barrier 1.01 eV, hole barrier 0.30 eV, dipole −1.23 eV and work of separation 0.98 J/m², with a bare ionisation energy of 5.85 eV for GaAs and Pt–As nearest across (its joined cell's furthest atom, of Sn, moved 2.14 Å; less sure, for states deep in a bare slab's gap, a rearranged joined cell and the start of a reaction or of mixing)"], "bonding": "shortest distance across 2.37 Å (Pt–Ga, the film's atom first); contacts within 1.17 times their covalent radii and 0.7 Å of both atoms' shortest: Pt–Ga 1.8 per nm² at 2.37 Å, Sn–Ga 1.8 per nm² at 2.62 Å, Sn–As 5.4 per nm² at 2.68–2.87 Å", "structure": {"cell_A": [[7.99, 0.0, 0.0], [-3.995, 6.919, 0.0], [0.0, 0.0, 50.4]], "symbols": "Ga Ga Ga As As As As Ga Ga Ga Ga As As As As Ga Ga Ga Ga As As As As Ga Ga Ga Ga As As As As Ga Ga Ga Ga As As As As Ga Ga Ga Ga As As As As Ga Ga Ga Ga As As As As Ga Sn Pt Sn Sn Pt Sn Sn Pt Sn Sn Pt Sn Sn Pt Sn Sn Pt Sn Sn Pt Sn Sn Pt Sn Sn Pt Sn Sn Pt Sn Sn Pt Sn Sn Pt Sn", "substrate_atoms": 56, "positions_from_the_learned_potential_A": [[2.15, 5.67, 7.35], [3.99, 2.48, 7.35], [-2.15, 5.67, 7.35], [-1.75, 3.31, 7.43], [-0.0, 0.29, 7.43], [1.74, 3.31, 7.43], [-0.0, 6.91, 7.49], [0.0, 0.0, 9.92], [-1.99, 3.45, 9.92], [0.0, 6.92, 9.99], [1.99, 3.45, 9.91], [0.0, 4.6, 10.78], [1.99, 1.16, 10.78], [4.0, 4.61, 10.77], [6.0, 1.15, 10.78], [2.0, 1.15, 13.22], [-0.0, 4.61, 13.22], [5.99, 1.15, 13.22], [3.99, 4.61, 13.22], [2.0, 5.77, 14.03], [3.99, 2.31, 14.03], [-2.0, 5.77, 14.03], [-0.0, 2.31, 14.03], [3.99, 2.31, 16.48], [2.0, 5.77, 16.48], [0.0, 2.31, 16.48], [-2.0, 5.77, 16.48], [0.0, 0.0, 17.29], [5.99, 3.46, 17.29], [3.99, 0.0, 17.29], [2.0, 3.46, 17.29], [5.99, 3.46, 19.74], [0.0, 0.0, 19.74], [2.0, 3.46, 19.74], [3.99, 0.0, 19.74], [2.0, 1.15, 20.56], [-0.0, 4.61, 20.56], [5.99, 1.15, 20.56], [3.99, 4.61, 20.56], [-0.0, 4.61, 23.0], [2.0, 1.15, 23.0], [3.99, 4.61, 23.0], [5.99, 1.15, 23.0], [4.02, 2.31, 23.79], [1.99, 5.78, 23.8], [-0.01, 2.29, 23.83], [-2.01, 5.77, 23.85], [2.02, 5.84, 26.24], [4.09, 2.28, 26.23], [-2.04, 5.76, 26.33], [-0.1, 2.26, 26.29], [-1.97, 3.5, 27.27], [3.95, 6.89, 27.28], [2.0, 3.45, 26.78], [-0.01, 6.91, 27.1], [2.25, 3.09, 29.08], [0.41, 1.65, 43.05], [1.74, 3.96, 41.97], [-0.92, 3.96, 41.22], [1.74, 3.96, 39.28], [-0.93, 3.96, 38.39], [0.4, 1.66, 37.48], [-0.93, 3.96, 35.61], [0.42, 1.65, 34.7], [1.73, 3.98, 33.84], [0.55, 1.64, 31.83], [1.65, 4.12, 31.12], [-1.09, 3.87, 29.99], [4.41, 3.95, 43.05], [-2.25, 6.26, 41.97], [3.07, 6.26, 41.22], [-2.26, 6.27, 39.28], [3.07, 6.27, 38.39], [4.4, 3.96, 37.48], [3.07, 6.27, 35.61], [4.4, 3.94, 34.71], [-2.3, 6.23, 33.78], [4.34, 3.83, 31.84], [-2.21, 6.15, 31.05], [3.22, 6.35, 30.0], [0.41, 6.26, 43.05], [5.74, 1.65, 41.97], [3.07, 1.65, 41.22], [5.73, 1.66, 39.28], [3.07, 1.66, 38.39], [0.4, 6.27, 37.48], [3.07, 1.66, 35.61], [0.39, 6.3, 34.77], [5.78, 1.66, 33.78], [0.39, 6.29, 32.04], [5.8, 1.55, 31.05], [3.52, 0.86, 29.61]], "relaxed_positions_A": [[2.15, 5.67, 7.35], [3.99, 2.48, 7.35], [-2.15, 5.67, 7.35], [-1.75, 3.31, 7.43], [-0.0, 0.29, 7.43], [1.74, 3.31, 7.43], [-0.0, 6.91, 7.49], [0.0, 0.0, 9.92], [-1.99, 3.45, 9.92], [0.0, 6.92, 9.99], [1.99, 3.45, 9.91], [0.0, 4.6, 10.78], [1.99, 1.16, 10.78], [4.0, 4.61, 10.77], [6.0, 1.15, 10.78], [2.0, 1.15, 13.22], [0.0, 4.61, 13.22], [5.99, 1.15, 13.22], [3.99, 4.61, 13.22], [2.0, 5.77, 14.03], [3.99, 2.31, 14.03], [-2.0, 5.77, 14.03], [0.0, 2.31, 14.03], [3.99, 2.31, 16.48], [2.0, 5.77, 16.48], [0.0, 2.31, 16.48], [-2.0, 5.77, 16.48], [0.0, 0.0, 17.29], [5.99, 3.46, 17.29], [3.99, 0.0, 17.29], [2.0, 3.46, 17.29], [5.99, 3.46, 19.74], [0.0, 0.0, 19.74], [2.0, 3.46, 19.74], [3.99, 0.0, 19.74], [2.0, 1.15, 20.56], [0.0, 4.61, 20.56], [5.99, 1.15, 20.56], [3.99, 4.61, 20.56], [0.0, 4.61, 23.0], [2.0, 1.15, 23.0], [3.99, 4.61, 23.0], [5.99, 1.15, 23.0], [4.02, 2.31, 23.79], [1.99, 5.78, 23.8], [-0.02, 2.29, 23.83], [-2.01, 5.77, 23.85], [2.01, 5.83, 26.25], [4.06, 2.28, 26.23], [-2.05, 5.75, 26.33], [-0.13, 2.26, 26.29], [-2.0, 3.5, 27.27], [3.94, 6.89, 27.28], [1.97, 3.45, 26.77], [-0.02, 6.91, 27.11], [2.24, 3.09, 29.08], [0.44, 1.62, 43.08], [1.77, 3.93, 42.0], [-0.89, 3.93, 41.24], [1.77, 3.94, 39.3], [-0.9, 3.94, 38.42], [0.44, 1.63, 37.51], [-0.9, 3.94, 35.64], [0.44, 1.61, 34.73], [1.74, 3.94, 33.82], [0.55, 1.67, 31.83], [1.68, 4.14, 31.13], [-1.06, 3.87, 29.95], [4.44, 3.93, 43.08], [-2.22, 6.24, 42.0], [3.11, 6.24, 41.24], [-2.23, 6.24, 39.3], [3.1, 6.24, 38.42], [4.43, 3.94, 37.51], [3.1, 6.24, 35.64], [4.44, 3.9, 34.71], [-2.27, 6.2, 33.75], [4.37, 3.85, 31.85], [-2.21, 6.15, 31.06], [3.2, 6.34, 29.98], [0.44, 6.23, 43.08], [5.77, 1.62, 42.0], [3.11, 1.62, 41.24], [5.76, 1.63, 39.3], [3.1, 1.63, 38.42], [0.44, 6.24, 37.51], [3.1, 1.63, 35.64], [0.42, 6.26, 34.81], [5.81, 1.62, 33.76], [0.4, 6.28, 32.04], [5.81, 1.56, 31.07], [3.53, 0.87, 29.6]], "largest_force_eV_per_A": 0.015}, "notes_on_the_results": {"warnings": ["Alone, the slab of GaAs has states deep in its gap, as a face that isn't fully reconstructed does. Its bare levels, the dipole and the work may therefore be far from a real surface's, and so may the line-up where the crystals hardly bond.", "Alone, the slab of GaAs has rearranged, moving an atom of Ga by 2.6 Å. Its bare levels are that slab's, and the work is measured against it."]}, "run_times": ["structure search with the learned potential PET-MAD and D3 (92 atoms): 185 s on 16 vCPUs (Intel Xeon).", "r²SCAN+rVV10 potentials and edges of a bulk crystal in our DFT code (2 atoms): 9 s on 16 vCPUs (Intel Xeon).", "HSE06 band edges of a bulk crystal in our DFT code (2 atoms): 11 s on 16 vCPUs (Intel Xeon).", "r²SCAN+rVV10 relaxation of a slab in our DFT code, 5 runs (36 to 92 atoms): 45 to 128 s each on 16 vCPUs (AMD EPYC, Intel Xeon).", "r²SCAN+rVV10 single point of a slab in our DFT code, 2 runs (92 atoms): 174 to 243 s each on 60 vCPUs (AMD EPYC, Intel Xeon).", "r²SCAN+rVV10 single point of a slab in our DFT code, 3 runs (36 to 56 atoms): 71 to 338 s each on 16 vCPUs (AMD EPYC)."]}